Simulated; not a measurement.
{"formula": "Rb3LaV2O8", "space_group": "P2_1/m", "property": "band gap", "method": {"name": "HSE06, without phonons or spin–orbit coupling, but for the values that name the coupling", "program": "dft"}, "notes": ["HSE06's band edges were sought on its k-mesh, at points where the ground state's bands lie at or near their edges, and where its own levels pointed to a narrower gap. So a place that symmetry doesn't fix is usually taken from those bands, and is only rough.", "Coordinates of k are in the reciprocal axes of the conventional cell."], "caution": "The crystal's structure or ground state is in some doubt; see the notes after the results.", "structure": {"cell": {"a": 7.862, "b": 6.036, "c": 10.146, "beta": 90.55}, "sites": [["Rb", "2e", 0.0054, 0.25, 0.1903], ["Rb", "2e", 0.3047, 0.25, 0.9191], ["Rb", "2e", 0.8647, 0.25, 0.5874], ["La", "2e", 0.508, 0.25, 0.2913], ["V", "2e", 0.3106, 0.25, 0.5751], ["V", "2e", 0.7317, 0.25, 0.9106], ["O", "2e", 0.2185, 0.25, 0.4219], ["O", "2e", 0.5215, 0.25, 0.5437], ["O", "2e", 0.67, 0.25, 0.0727], ["O", "2e", 0.9448, 0.25, 0.9022], ["O", "4f", 0.2568, 0.0156, 0.6619], ["O", "4f", 0.3449, 0.5161, 0.1678]], "relaxed_in": "r²SCAN", "starting_structure": "a guess, made by putting other elements into another crystal's structure, and relaxing or resizing it with learned potentials"}, "values": {"band_gap_eV": 5.33, "gap_type": "indirect", "valence_top_at": "near k = (0, 0.4, 0.44)", "conduction_bottom_at": "zone-boundary point k = (0, 0, 0.5)", "least_direct_gap_eV": 5.38, "least_direct_gap_at": "near k = (0.09, 0.21, −0.46)", "band_gap_with_spin_orbit_eV": 5.33}, "ground_state": {"method": "r²SCAN", "program": "dft", "energy_above_hull_meV_per_atom": 0, "band_gap_eV": 4.14, "magnetic_order": "none"}, "notes_on_the_results": {"notes": ["Spin–orbit coupling doesn't change the gap in r²SCAN on this structure, and so is taken not to change HSE06's.", "The remaining notes are on the crystal's structure and ground state.", "Learned potentials relaxed some other structures of this formula and put them higher, and DFT didn't calculate them, so one may still be lower."], "on_the_method": {"known_error": "In our tests on 35 oxides of early transition metals to which it gave over 4 eV, HSE06's gap was always wider than the measured one, mostly an edge of absorption, by 1.0 eV on average."}}, "run_times": {"this_property": ["HSE06 single point with band energies (28 atoms, 12 k-points, bands at 8 k-points): 16 s on 16 vCPUs (AMD EPYC).", "r²SCAN+SOC single point with band energies (28 atoms, 24 k-points, with a search for the band edges over many further k-points): 47 s on 16 vCPUs (Intel Xeon).", "Together these used 17 vCPU-minutes.", "Of these, the runs added for a study of the band edges with spin–orbit coupling (methods run: r²SCAN+SOC) used 13 vCPU-minutes.", "A calculation may also rest on runs that weren't added for it."]}}